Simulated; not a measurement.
{"formula": "Fr2Mg2S3", "space_group": "C2/m", "property": "effective masses", "method": {"name": "r²SCAN+rVV10 without spin–orbit coupling or phonons, as the bare bands' conductivity masses, averaged over each edge's carriers at 300 K", "program": "The DFT code and BoltzTraP2 26.3.1", "known_error": "In our tests against HSE06 with spin–orbit coupling, r²SCAN's mean masses were 8% off for the electrons of 12 semiconductors and 13% off for the holes of nine, which were mostly too light."}, "notes": ["A carrier's mass is the harmonic mean over directions.", "The distance to the next band is the least at one k-point, among the states within 0.1 eV of the edge.", "Coordinates of k are in the reciprocal axes of the conventional cell.", "The remaining notes are on the crystal's structure and ground state.", "Nearly all the compounds of Fr from which the hull is built are copies of like elements' compounds, so a missing competing phase is likelier than usual.", "The gap in r²SCAN+rVV10 is typically 20 to 30% too narrow, by our tests."], "structure": {"cell": {"a": 13.7, "b": 4.182, "c": 8.826, "beta": 123.63}, "sites": [["Fr", "4i", 0.4257, 0, 0.6437], ["Mg", "4i", 0.1923, 0, 0.0645], ["S", "2a", 0, 0, 0], ["S", "4i", 0.1953, 0, 0.7833]], "relaxed_in": "r²SCAN+rVV10", "starting_structure": "a guess, made by putting other elements into another crystal's structure, with its cell estimated from like compounds, by learned potentials and a fit to DFT's volumes"}, "values": {"electron_mass_mₑ": 0.28, "electron_masses_by_direction_mₑ": {"at 11° from the normal to the bc plane": 0.26, "along b": 0.27, "at 11° from c": 0.32}, "electron_density_of_states_mass_mₑ": 0.28, "effective_density_of_conduction_states_at_300_K_per_cm3": 3.6e+18, "conduction_bottom_at": "Γ", "distance_to_the_next_conduction_band_eV": 1.4, "hole_mass_mₑ": 2.7, "hole_masses_by_direction_mₑ": {"along b": 0.97, "at 16° from the normal to the ab plane": 19, "at 16° from a": 35}, "hole_density_of_states_mass_mₑ": 4.8, "effective_density_of_valence_states_at_300_K_per_cm3": 2.7e+20, "valence_top_at": "zone-boundary point k = (1, 0, −0.5)", "distance_to_the_next_valence_band_eV": 0.33}, "ground_state": {"method": "r²SCAN+rVV10", "program": "dft", "energy_above_hull_meV_per_atom": 23, "magnetic_order": "none"}, "run_times": {"this_property": ["r²SCAN+rVV10 single point with band energies, 2 runs (7 atoms, 48 k-points): 30 s (bands at 72 k-points) and 32 s (bands at 73 k-points) on 4 vCPUs (Intel Xeon).", "r²SCAN+rVV10 single point with band energies, 4 runs (7 atoms, 48 k-points): from 7 s (bands at 237 k-points) to 27 s (bands at 320 k-points) on 16 vCPUs, summing to 75 s.", "BoltzTraP2, band interpolation and Boltzmann transport (7 atoms, 3 bands, 608 irreducible k-points): 23 s on 4 vCPUs (AMD EPYC).", "Together these used 26 vCPU-minutes."]}}